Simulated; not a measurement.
{"formula": "LiInAs", "space_group": "P-3m1", "property": "orbital make-up of the electronic states", "method": {"name": "r²SCAN, with Löwdin's projections of the states", "program": "our DFT code", "known_error": "In our tests on 61 crystals, our DFT code and VASP agreed within 0.05 eV on a centre and 1 point on a share nine times in ten, but another choice of orbitals often changes a share by 10 to 60% of itself, and typically moves a centre by 0.1 eV, or by 0.3 for an early metal's d and 0.7 for a metal's p."}, "notes": ["Our DFT code projects the states on free atoms' orbitals, made orthogonal by Löwdin's method, and our own script averages over energy, so counts and shares are approximate.", "A shell's centre is the mean energy of the middle 80% of its filled states, over all its element's atoms, and its marks are the means around their 10% and 90% points. Its count includes its share of the bonds, so a formally empty shell has one too.", "Energies are from the valence-band top, and states are counted down to −17 eV. A shell may have gaps between its marks, so its centre is a mean and needn't be a level. Weight in a distant band can pull a mark far out, and the centre too.", "The shares of the highest filled and the lowest empty state are means over any states that are degenerate with them. Those within 0.3 eV can differ, since a flatter band nearby can outweigh that state.", "The rest of the states lies in shells that aren't named, such as most elements' outer s, or in no orbital, as between the atoms. Most metals' empty p shells aren't projected on, so their neighbours' counts and shares take in part of that weight.", "These states are calculated without spin–orbit coupling, which would split In 5p."], "caution": "Some of these results are doubtful; see the notes after them.", "values": {"filled_shells": {"In 5s": {"electrons_per_atom": 1.1, "centre_eV": -6.08, "lower_mark_eV": -10.1, "upper_mark_eV": -3.0}, "In 5p": {"electrons_per_atom": 1.7, "centre_eV": null, "lower_mark_eV": null, "upper_mark_eV": -1.6}, "As 4s": {"electrons_per_atom": 1.6, "centre_eV": -11.17, "lower_mark_eV": -12.1, "upper_mark_eV": -7.7}, "As 4p": {"electrons_per_atom": 4.2, "centre_eV": -2.98, "lower_mark_eV": -5.8, "upper_mark_eV": -1.4}}, "shares_within_0.3_eV_of_the_valence_band_top_percent": {"As 4p": 69, "In 5p": 17, "In 5s": 6, "As 4s": 2, "the rest": 5}, "shares_within_0.3_eV_of_the_conduction_band_bottom_percent": {"As 4p": 27, "As 4s": 27, "In 5s": 24, "In 5p": 10, "the rest": 12}, "shares_of_the_highest_filled_state_percent": {"As 4p": 75, "In 5p": 18, "In 5s": 3, "the rest": 4}, "shares_of_the_lowest_empty_state_percent": {"As 4s": 37, "In 5s": 30, "As 4p": 8, "In 5p": 6, "the rest": 18}}, "structure": {"cell": {"a": 4.212, "c": 8.925}, "sites": [["Li", "2d", "1/3", "2/3", 0.0937], ["In", "2c", 0, 0, 0.3434], ["As", "2d", "1/3", "2/3", 0.7945]], "relaxed_in": "r²SCAN", "starting_structure": "a guess, made by putting other elements into another crystal's structure, and relaxing or resizing it with learned potentials"}, "ground_state": {"method": "r²SCAN", "program": "our DFT code", "energy_above_hull_meV_per_atom": 0, "magnetic_order": "none"}, "notes_on_the_results": {"notes": ["Part of In 5p lies far down, among the s bands, which pull its lower mark down to −11.2 eV, and can pull its centre too, which comes out at −4.22 eV, so neither is given as a value.", "At the conduction-band bottom the band is so light that few k-points lie near it, so the shares within 0.3 eV of it may be off by 10 points.", "The remaining notes are on the crystal's structure and ground state.", "In r²SCAN, a gap as narrow as this crystal's is often half the real one, or less."]}, "run_times": {"this_property": ["Our DFT code, r²SCAN single point with density of states (6 atoms, 256 k-points, 1,575-point k-mesh for the density of states): 4 s on 16 vCPUs (AMD EPYC)."]}}